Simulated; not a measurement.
{"property": "binding of a point defect to a dislocation", "host": "Ta", "host_structure": "bcc", "dislocation": "⟨100⟩ edge dislocation", "burgers_vector": "⟨100⟩, 3.28 Å long", "line": "⟨011⟩", "glide_plane": "{011}", "defect": "S in place of Ta", "series": ["Substitutes for Ta, and its vacancy, at the ⟨100⟩ edge dislocation in Ta, by defect", "S in place of Ta at the dislocations of Ta, by dislocation", "Substitutional S at the ⟨100⟩ edge dislocation in bcc elements, by host"], "definition": "The defect's energy in the perfect crystal less that at its best place found at the core, each over the same cell without it, so that a positive value means attraction. The defect is defined by the atoms added and removed, and may take any shape.", "cell": "A periodic cell of 408 atoms, 9.3 Å long along the line, has two straight dislocations of opposite sign. Each lies 19 Å from the nearest other, and the cell was strained to cancel its mean normal stresses across the line, which leaves shear stresses of up to 0.1 GPa. One dislocation takes the defect.", "method": "Plane-wave PAW DFT in our DFT code, at 0 K, with no vibrations or spin–orbit coupling. Every run has a cutoff of 330 eV (the middle of its fade, and below the program's default for many elements), with our DFT code's larger frozen core for Ta, and Gaussian smearing of 0.25 eV. PBEsol relaxed the structures, at its own lattice. The values in r²SCAN and RPBE are single points on those, scaled to each one's own volume. Each supercell's energy follows our DFT code's search for lower electronic states, magnetic ones included. The reference is a perfect supercell of 252 atoms with the same length along the line. Forces are under 0.02 eV/Å, with the atoms over 11 Å across the line from the defect held, on a 1×1×2 k-mesh that is shifted by a quarter step. Half-shifted meshes of 2×2×7 and 3×3×7 in the two cells, run from the same moments with no new search, change PBEsol's binding by +0.03 eV, which is added to each method's value. They also decide between places within 0.08 eV.", "search": "At the core the learned potential PET-MAD made 47 relaxations, from unlike sites and from random leaps. DFT relaxed 4 structures: the lowest of those and some sites picked for their strain or bonding. The perfect crystal was searched likewise, with 2 in DFT.", "known_errors": "This kind of calculation narrowly missed its check against measurements. r²SCAN gave 9 of 13 bindings within a factor of 1.5 (median error 18%), while H in Al, N in Fe, O in Ta and Ag in Al were 36 to 70% too weak. Differences between like cases had 13 of 16 signs right, but a median error of 53%, where 50% was allowed. That covers only the hosts Al, Fe, Ni, Cu, Ag, Ta and W. In a test with embedded-atom potentials, this cell bound a vacancy 25% more strongly in W and 1% more strongly in Fe than a cell over twice as wide. In 5 DFT repeats, a line at least half as long again changed the binding by 0.015 eV (3%) on average. In 11 random cases, a search twice as wide and from another seed changed none by over 0.03 eV (3%). On nine bindings in Al, Cu, Mo and W, eight of them in smaller cells, r²SCAN in VASP differed by 0.012 eV (2%) on average, and by at most 0.035 eV (9%). On 27 in Al, Nb and Ta it differed by 0.029 eV (4%) on average, and most for Fe, whose moments differed too: by 0.12 eV (14%) in Ta, and by 0.23 eV in Nb, where our DFT code found no binding. In 58 tests of r²SCAN, PBEsol and RPBE on small cells, these settings gave forces within 0.5% of those at 600 eV with the default cores.", "binding_energy_eV": {"PBEsol": 2.92, "r²SCAN": 2.96, "RPBE": 2.63}, "agreement": "All find attraction. They span 0.33 eV, or 12% of their mean size.", "by_place": {"about": "PBEsol's binding at each unlike place that it relaxed, on the relaxations' mesh, plus the finer meshes' change of the best place's binding. So the other rows can be 0.1 eV off.", "columns": ["x from the core's middle (Å)", "y", "the clean site's volume (% over the crystal's)", "nearest atoms", "binding (eV)"], "rows": [[0.4, -1.2, -9.6, "9 Ta at 2.52–2.82 Å", 2.92], [-1.2, -1.2, -3.0, "9 Ta at 2.51–2.80 Å", 2.8], [0.6, 3.1, 23.6, "6 Ta at 2.34–2.67 Å", 1.72], [-13.2, 0.1, 0.0, "8 Ta at 2.48–2.88 Å", 0.01, "between the dislocations"]]}, "structures_in_PBEsol": {"about": "Of the main states. Atoms are given in Å from the guest, with z along the line, and at the core y normal to {011}. The crystal's nearest neighbours are 2.84 Å apart. A Löwdin charge depends on its basis, and suits only a comparison of the two places.", "clean_core": {"atoms_unlike_the_crystal's_by_common_neighbour_analysis_in_4.64_ang_of_line": {"other": 10}}, "at_the_core": {"ang_from_the_core's_middle": 1.3, "side": "the extra half-plane's (compressed)", "clean_site's_Voronoi_volume_percent_over_the_crystal's": -9.6, "nearest_atoms": "9 Ta at 2.52–2.82 Å", "ang_off_its_site": 0.07, "host_atoms_that_moved_over_0.3_bonds": 0, "Lowdin_charge_e": 0.12, "moment_added_to_the_cell_muB": 0.0, "atoms": ["S 0.00 0.00 0.00", "Ta 0.00 2.52 0.00", "Ta 1.50 -2.06 0.00", "Ta -1.53 -2.06 0.00", "Ta -1.36 0.28 -2.23", "Ta -1.36 0.27 2.23", "Ta 1.30 0.34 2.26", "Ta 1.30 0.34 -2.26", "Ta 2.73 0.52 0.00", "Ta -2.77 0.52 0.00", "Ta -0.01 -2.19 -2.36", "Ta -0.02 -2.19 2.36"]}, "in_the_perfect_crystal": {"nearest_atoms": "5 Ta at 2.52–2.64 Å", "ang_off_its_site": 0.69, "host_atoms_that_moved_over_0.3_bonds": 0, "Lowdin_charge_e": -0.01, "moment_added_to_the_cell_muB": 0.0, "atoms": ["S 0.00 0.00 0.00", "Ta -0.95 -0.01 -2.33", "Ta -0.95 2.33 0.02", "Ta -0.94 -2.34 0.03", "Ta -0.93 -0.01 2.36", "Ta -2.64 -0.01 0.02", "Ta 2.32 2.22 0.03", "Ta 2.32 -0.01 -2.23", "Ta 2.32 -2.26 0.03", "Ta 2.32 -0.01 2.29", "Ta 0.69 2.34 -2.33", "Ta 0.70 -2.36 -2.33", "Ta 0.70 2.35 2.39", "Ta 0.70 -2.37 2.39", "Ta 4.08 -0.01 0.03", "Ta -2.58 2.31 -2.30", "Ta -2.58 -2.33 -2.30", "Ta -2.57 2.31 2.34", "Ta -2.57 -2.33 2.34"]}}, "run_times": ["PBEsol relaxation of the host alone in the dipole's cell, with a search for lower electronic states, in our DFT code (408 atoms): 94 s on one H100.", "a search of a defect's sites and shapes, with the learned potential PET-MAD, 2 runs (252 to 408 atoms): 115 to 197 s each on 16 vCPUs (AMD EPYC).", "PBEsol relaxation of the defect in the dipole's cell, with a search for lower electronic states, in our DFT code, 4 runs (408 atoms): 90 to 118 s each on one H100.", "PBEsol single point of the host alone in the dipole's cell, on a finer mesh, in our DFT code (408 atoms): 31 s on one H100.", "PBEsol single point of the defect in the dipole's cell, on a finer mesh, in our DFT code (408 atoms): 34 s on one H100.", "r²SCAN single point of the defect in the dipole's cell, with a search for lower electronic states, in our DFT code (408 atoms): 132 s on one H100.", "r²SCAN single point of the host alone in the dipole's cell, with a search for lower electronic states, in our DFT code (408 atoms): 131 s on one H100.", "RPBE single point of the defect in the dipole's cell, with a search for lower electronic states, in our DFT code (408 atoms): 77 s on one H100.", "RPBE single point of the host alone in the dipole's cell, with a search for lower electronic states, in our DFT code (408 atoms): 87 s on one H100.", "PBEsol relaxation of the host alone in the perfect supercell, with a search for lower electronic states, in our DFT code (252 atoms): 33 s on one H100.", "PBEsol relaxation of the defect in the perfect supercell, with a search for lower electronic states, in our DFT code, 2 runs (252 atoms): 36 to 41 s each on one H100.", "PBEsol single point of the host alone in the perfect supercell, on a finer mesh, in our DFT code (252 atoms): 27 s on one H100.", "PBEsol single point of the defect in the perfect supercell, on a finer mesh, in our DFT code (252 atoms): 28 s on one H100.", "r²SCAN single point of the defect in the perfect supercell, with a search for lower electronic states, in our DFT code (252 atoms): 56 s on one H100.", "r²SCAN single point of the host alone in the perfect supercell, with a search for lower electronic states, in our DFT code (252 atoms): 57 s on one H100.", "RPBE single point of the defect in the perfect supercell, with a search for lower electronic states, in our DFT code (252 atoms): 35 s on one H100.", "RPBE single point of the host alone in the perfect supercell, with a search for lower electronic states, in our DFT code (252 atoms): 38 s on one H100."]}